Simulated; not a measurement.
{"formula": "SrSe2F10", "space_group": "C2/c", "property": "surface energy and band edges", "of": {"face": "(1 1 1)", "termination": "F, with 2 F at 1.11 Å, Se (out of SeF2) at 1.22 Å, 2 F at 1.74 Å, 2 F (out of SeF2) at 2.36 Å, Se at 2.65 Å, F at 2.81 Å, Sr at 2.99 Å, F at 3.17 Å, F at 3.52 Å and F at 3.75 Å beneath it as cut"}, "method": {"name": "r²SCAN+rVV10 on a slab", "program": "dft"}, "notes": ["The cut isn't flat, but goes round some atoms.", "The cut breaks 8.9 Sr–F (2.53 to 2.87 Å) bonds per nm², for the two new faces together.", "The slab is bare and stoichiometric. A learned potential (PET-OMat) chose its cut and starting positions, from which r²SCAN+rVV10 relaxed it, with its middle held.", "The remaining notes are on the crystal's structure and ground state.", "The gap of a halide in r²SCAN+rVV10 is typically 25 to 35% too narrow, by our tests."], "caution": "Some of these results are doubtful; see the notes after them.", "structure": {"cell": {"a": 16.661, "b": 4.523, "c": 9.712, "beta": 112.51}, "sites": [["Sr", "4e", 0, 0.0637, 0.25], ["Se", "8f", 0.1533, 0.4407, 0.5654], ["F", "8f", 0.0574, 0.2486, 0.5477], ["F", "8f", 0.0719, 0.4187, 0.8693], ["F", "8f", 0.1092, 0.2809, 0.1559], ["F", "8f", 0.1661, 0.108, 0.462], ["F", "8f", 0.1996, 0.2537, 0.7385]], "relaxed_in": "r²SCAN+rVV10", "starting_structure": "a guess, made by putting other elements into a known structure and scaling its cell", "slab": {"atoms": 130, "thickness_A": 18.8, "surface_cell": {"a": 8.63, "b": 10.71, "gamma": 103.0}}}, "values": {"surface_energy_J_per_m2": null, "ionisation_energy_eV": null, "electron_affinity_eV": null}, "ground_state": {"method": "r²SCAN+rVV10", "program": "dft", "energy_above_hull_meV_per_atom": 0, "magnetic_order": "none"}, "notes_on_the_results": {"notes": ["More than 3.5 Å below the face, neighbouring atoms move 0.5 Å against each other as the slab relaxes, so it may no longer be a piece of this crystal. So its figures are unreliable, and none is given as a value."], "on_the_method": {"known_error": "None applies, since it gives no value."}}, "run_times": {"this_property": ["The learned potential PET-OMat, first guess at the structure, which DFT may not use (26 atoms): 15 s on 4 vCPUs (Intel Xeon).", "The learned potential PET-OMat, screening and relaxations of candidate slabs, 3 runs (at most 128 atoms): from 3.2 min (1 face) to 12 min (12 faces) on 16 vCPUs (AMD EPYC), summing to 20 min.", "r²SCAN+rVV10 relaxation in a fixed cell, 8 runs (cell with vacuum): from 34 s (78 atoms, 8 k-points, 6 steps) to 1.9 min (78 atoms, 4 k-points, 19 steps) on 16 vCPUs (AMD EPYC), summing to 8.2 min.", "r²SCAN+rVV10 single point, 14 runs: from 6 s (26 atoms, 42 k-points) to 57 s (130 atoms, 10 k-points, cell with vacuum) on 16 vCPUs, summing to 5.6 min.", "r²SCAN+rVV10 single point with band energies, 4 runs (cell with vacuum): from 55 s (78 atoms, 15 k-points, bands at 18 k-points) to 2.7 min (130 atoms, 10 k-points, bands at 14 k-points) on 16 vCPUs (AMD EPYC), summing to 8.0 min.", "r²SCAN+rVV10 single point with band energies, 2 runs (26 atoms, bands at 1 k-point): 19 s (16 k-points) and 27 s (30 k-points) on 4 vCPUs (Intel Xeon).", "HSE06 single point with band energies (26 atoms, 16 k-points, bands at 2 k-points): 13 s on 16 vCPUs (AMD EPYC).", "HSE06 single point, 3 runs (cell with vacuum): from 48 s (52 atoms, 6 k-points) to 3.0 min (78 atoms, 4 k-points) on 16 vCPUs (AMD EPYC), summing to 5.9 min.", "Together these used 13 vCPU-hours.", "These runs were for 4 cuts of its faces together."]}}